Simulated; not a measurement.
{"formula": "KPdSn", "space_group": "C2/m", "property": "plasma frequency and Fermi velocity", "method": {"name": "r²SCAN", "program": "The DFT code and BoltzTraP2 26.3.1", "known_error": "In our tests on 28 metals, its plasma frequencies missed the measured ones by 13% in the median and were mostly too high, most of all in the magnets Fe and FeSn, at 1.7 and 2.6 times the measured."}, "notes": ["BoltzTraP2 interpolated the bands from 860 irreducible k-points. The sums over the Fermi surface are at 300 K, without spin–orbit coupling. The plasma frequency is Drude's, unscreened. All electrons are taken to have one mean free path λ, which isn't calculated. Correlations that make electrons heavier are left out."], "structure": {"cell": {"a": 6.547, "b": 7.144, "c": 7.615, "beta": 93.06}, "sites": [["K", "4i", 0.2419, 0, 0.339], ["Pd", "4g", 0, 0.2093, 0], ["Sn", "4i", 0.2855, 0, 0.8598]], "relaxed_in": "r²SCAN", "starting_structure": "a guess, made by putting other elements into another crystal's structure, and relaxing or resizing it with learned potentials"}, "values": {"plasma_frequency_eV": 2.98, "rms_fermi_velocity_1e5_m_per_s": 6.6, "resistivity_times_mean_free_path_1e-16_ohm_m2": 37.5, "lowest_plasma_frequency_eV": 0.32, "highest_plasma_frequency_eV": 3.83, "resistivity_times_mean_free_path_along_best_axis_1e-16_ohm_m2": 22.4, "resistivity_times_mean_free_path_along_worst_axis_1e-16_ohm_m2": null}, "ground_state": {"method": "r²SCAN", "program": "dft", "energy_above_hull_meV_per_atom": 0, "magnetic_order": "none"}, "notes_on_the_results": {"notes": ["The plasma frequency is 3.83 eV along b, 3.45 along a and 0.32 normal to the ab plane, with a root mean square of 2.98. On their own k-mesh, these sums have 0.23 states per eV and atom at the Fermi level.", "The resistivity times λ is 22.4 × 10⁻¹⁶ Ω m² along b, 28.6 along a and 2800 normal to the ab plane, with a harmonic mean of 37.5. A product of over 999 isn't given as a value, since it is only rough, and the k-mesh's noise can make it far too low."]}, "run_times": {"this_property": ["r²SCAN single point with band energies, 5 runs (6 atoms, 256 k-points): from 8 s (bands at 336 k-points) to 13 s (bands at 860 k-points) on 16 vCPUs (Intel Xeon), summing to 50 s.", "BoltzTraP2, band interpolation and Boltzmann transport, 3 runs (6 atoms, 5 bands): from 3 s (140 irreducible k-points) to 4 s (860 irreducible k-points) on 4 vCPUs (Intel Xeon), summing to 10 s.", "Together these used 14 vCPU-minutes."]}}